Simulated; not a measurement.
{"property": "nucleation of a metal on a surface: a small cluster, flat against heaped", "metal": "Bi", "atoms": 5, "substrate": "Si(111), with one H on each top Si atom", "series": ["Bi clusters on Si(111), with one H on each top Si atom, by the number of atoms", "Clusters of 5 atoms on Si(111), with one H on each top Si atom, by the metal", "Clusters of 5 Bi atoms, by the substrate"], "slab": "The slab was cut from the bulk crystal, with 3 bilayers and an H-capped back. The lowest bilayer and its H are held. Its cell has 72 atoms.", "method": "Plane-wave PAW DFT, with a dipole correction, a 2×2 k-mesh and 0.03 eV of Gaussian smearing, from which the energies are extrapolated to none. r²SCAN+rVV10 (cutoff 510 eV) chose the structures. PBEsol (510 eV) and rev-vdW-DF2 (510 eV) relaxed those again wherever they give a value, with no wider search. All are on r²SCAN+rVV10's lattice. In the DFT code each final energy had a search for lower electronic states with collinear spins, which doesn't try every magnetic order. There is no spin–orbit, zero-point or thermal term, and no vibrations were calculated. The free atom is in each method's lowest state, which needn't be the real atom's.", "search": "The learned potentials PET-MAD-S v1.6.0 and PET-OMat-S v1.0.0 (with D3) and a third one relaxed 502 random, grown and altered starts, and any that split or came within 4.3 Å of its periodic image was dropped. r²SCAN+rVV10 at 450 eV on a 1×1 k-mesh shifted off Γ began to relax 15 of their low structures, and went on with 6, of which 4 had the full settings. A potential also chose some of the relaxations' steps, but every structure here ends on DFT's own forces (at most 0.06 eV/Å, or 0.08 in the other relaxed methods).", "definitions": "A cluster is heaped if an atom sits on top of others, or stands over 1.2 Å above one and clearly further from the slab, so an upright one counts. Any other is called flat, and can be tilted, puckered or even three-dimensional. Either may be a saddle. One under which a bond of the slab has parted counts apart, as reacted. Reactions, alloying and defects weren't searched for. But for their difference, the energies are of the lower of flat and heaped, and a positive binding is a gain.", "known_errors": "This method missed our own marks against measurements. In r²SCAN+rVV10, dimers' binding on metals had a median error of 47% (0.09 eV; always guessing the measured median gives 34%), too strong in 6 of 14, with the right sign in 10 of 11 changes over 0.1 eV. Lone atoms' binding, nearly all on metals, had a median error of 26% (0.53 eV; always guessing the measured median gives 15%), too strong in 21 of 26, with the right sign in 48 of 62 changes over 0.1 eV. Whether the flat cluster of six is the lower gave the observed wetting in 50 of 59 pairs, and wrongly said 'wets' in 9 and 'does not wet' in 0, while guessing that metals alone are wetted gets 50. No nitride, silica or passivated face was among these. A search of twice the effort from another seed, on 25 random pairs of this sort, ended over 0.1 eV lower for 8 of 129 structures and as much higher for 1 (by at most 1.2 eV, or 11% of that one's binding against free atoms). It found 6 forms that the first hadn't, and missed 3. With a denser mesh (and a metal one layer thicker) or a wider sheet, the binding per atom of 12 clusters of four against free atoms moved by at most 0.09 eV (2%). Heaped less flat moved by at most 0.11 eV (10% of its mean size), but for one case whose new search missed the lowest heap, by 2.0 eV.", "doubts": ["Some of these results are doubtful; see the notes after them."], "energies_eV": {"heaped less flat, for the whole cluster (positive if flat is lower)": {"r²SCAN+rVV10": -1.06, "PBEsol": -1.14, "rev-vdW-DF2": -0.94}, "binding per atom, against lone adatoms": {"r²SCAN+rVV10": 1.77, "PBEsol": 2.16, "rev-vdW-DF2": 2.01}, "binding of the last atom, against a lone adatom": {"r²SCAN+rVV10": 1.32, "PBEsol": 1.63, "rev-vdW-DF2": 1.51}, "binding per atom, against free atoms": {"r²SCAN+rVV10": 1.95, "PBEsol": 2.31, "rev-vdW-DF2": 2.23}, "binding against two clusters, of 3 and 2 atoms": {"r²SCAN+rVV10": 2.46, "PBEsol": 2.55, "rev-vdW-DF2": 2.25}}, "agreement_on_the_sign": {"heaped less flat, for the whole cluster (positive if flat is lower)": "all 3 methods agree", "binding per atom, against lone adatoms": "all 3 methods agree"}, "structures_in_r²SCAN+rVV10": {"surface_cell_ang": [[11.53, 0.0], [-5.77, 9.99]], "flat": {"shape": "planar", "raised_atoms": 0, "distances_between_neighbours_ang": [2.83, 2.83, 2.89, 2.89, 2.97], "each_atom's_nearest_in_the_slab_ang": ["H 3.27", "H 3.09", "H 3.13, H 3.38, H 3.51", "H 3.07", "H 3.11"], "heights_over_the_clean_slab's_highest_atom_but_H_ang": [4.14, 4.13, 3.93, 4.09, 4.23], "largest_move_of_a_slab_atom_but_H_ang": 0.03, "bader_charge_e": 0.13, "atoms'_Hirshfeld_moments_muB": [0.6, 0.5, -0.3, -0.3, 0.5], "moment_of_the_cell_muB": 1.0, "highest_filled_and_lowest_empty_level_on_the_mesh_from_the_vacuum_eV": [-5.01, -4.52], "binding_within_the_cluster_lifted_off_and_frozen_eV": 8.03, "binding_of_that_frozen_cluster_to_the_slab_eV": 0.67, "distance_to_its_periodic_image_ang": 6.9, "atoms_from_its_middle_ang": ["Bi -1.95 1.42 0.03", "Bi 0.70 -2.35 0.02", "Bi -1.98 -1.46 -0.17", "Bi 0.79 2.34 -0.01", "Bi 2.44 0.05 0.13"], "nearest_slab_atoms_ang": ["H 2.04 3.36 -2.62", "H 2.01 -3.33 -2.60", "H 3.93 0.00 -2.60", "H -1.86 -3.40 -2.62", "H -1.85 3.36 -2.60", "H -3.81 0.01 -2.60", "H 0.10 0.00 -2.60"]}, "heaped": {"shape": "three-dimensional", "raised_atoms": 1, "distances_between_neighbours_ang": [2.96, 3.0, 3.0, 3.02, 3.02, 3.03, 3.03], "each_atom's_nearest_in_the_slab_ang": ["H 3.07, H 3.11, H 3.13", "H 3.14, H 3.22, H 3.25", "H 3.43", "H 3.44", "H 5.08"], "heights_over_the_clean_slab's_highest_atom_but_H_ang": [3.61, 3.79, 4.38, 4.4, 6.48], "largest_move_of_a_slab_atom_but_H_ang": 0.02, "bader_charge_e": 0.12, "atoms'_Hirshfeld_moments_muB": [0.8, 0.1, -0.1, -0.1, 0.2], "moment_of_the_cell_muB": 1.0, "highest_filled_and_lowest_empty_level_on_the_mesh_from_the_vacuum_eV": [-4.43, -3.56], "binding_within_the_cluster_lifted_off_and_frozen_eV": 9.17, "binding_of_that_frozen_cluster_to_the_slab_eV": 0.59, "distance_to_its_periodic_image_ang": 7.6, "atoms_from_its_middle_ang": ["Bi 2.00 -1.18 -0.92", "Bi -1.72 1.02 -0.74", "Bi -0.83 -1.81 -0.15", "Bi 1.19 1.60 -0.13", "Bi -0.65 0.37 1.95"], "nearest_slab_atoms_ang": ["H 0.11 -0.06 -3.06", "H 2.03 -3.46 -3.03", "H 4.01 -0.03 -3.03", "H -1.81 3.28 -3.04", "H -3.74 -0.07 -3.04", "H -1.80 -3.40 -3.02", "H 2.05 3.26 -3.03"]}}, "lone_adatom": {"binding_against_the_free_atom_eV": {"r²SCAN+rVV10": 0.18, "PBEsol": 0.15, "rev-vdW-DF2": 0.21}, "in_r²SCAN+rVV10": {"each_atom's_nearest_in_the_slab_ang": ["H 3.18, H 3.18, H 3.18"], "heights_over_the_clean_slab's_highest_atom_but_H_ang": [3.74], "largest_move_of_a_slab_atom_but_H_ang": 0.01, "bader_charge_e": 0.05, "atoms'_Hirshfeld_moments_muB": [2.7], "moment_of_the_cell_muB": 3.0, "highest_filled_and_lowest_empty_level_on_the_mesh_from_the_vacuum_eV": [-4.94, -3.65]}}, "free_atom's_unpaired_electrons": {"r²SCAN+rVV10": 3.0, "PBEsol": 3.0, "rev-vdW-DF2": 3.0, "HSE06+D3(BJ)": 3.0}, "clean_slab_in_r²SCAN+rVV10": {"band_edges_from_the_vacuum_on_a_3x3_mesh_through_Gamma_eV": [-4.92, -3.63]}, "other_runs": "Those of the lone adatom, the clean slab and the other references are in this pair's record of two atoms, and each smaller cluster's in its own.", "notes_on_the_results": {"doubts": ["With 1 Bi a reacted structure lies lower in r²SCAN+rVV10, so the intact ones that the energies use are only metastable.", "The program questioned the state or energy of the flat cluster in r²SCAN+rVV10 (unconfirmed_state)."]}, "run_times": ["relaxations with a learned potential, and not DFT, 4 runs (77 atoms): 2 to 10 s each on one shared H100.", "search for a cluster's structures on the learned potential PET-MAD-S v1.6.0 (77 atoms): 620 s on 8 vCPUs (Intel Xeon).", "search for a cluster's structures on the learned potential PET-OMat-S v1.0.0 (77 atoms): 616 s on 8 vCPUs (AMD EPYC).", "r²SCAN+rVV10 points of a first look at a cluster (first steps chosen on PET-MAD-S v1.6.0, corrected to them), in the DFT code, 6 runs (77 atoms): 82 to 188 s each on 8 vCPUs (AMD EPYC, AMD EPYC 9755, Intel Xeon).", "r²SCAN+rVV10 points of a first look at a cluster (first steps chosen on PET-OMat-S v1.0.0, corrected to them), in the DFT code, 4 runs (77 atoms): 125 to 232 s each on 8 vCPUs (AMD EPYC, Intel Xeon).", "r²SCAN+rVV10 points of a first look at a cluster, in the DFT code, 5 runs (77 atoms): 70 to 141 s each on 8 vCPUs (AMD EPYC 9755, Intel Xeon).", "r²SCAN+rVV10 points that relax a cluster (first steps chosen on PET-OMat-S v1.0.0, corrected to them), in the DFT code (77 atoms): 332 s on 8 vCPUs (AMD EPYC 9755).", "r²SCAN+rVV10 points that relax a cluster (first steps chosen on PET-MAD-S v1.6.0, corrected to them), in the DFT code (77 atoms): 116 s on 8 vCPUs (AMD EPYC).", "r²SCAN+rVV10 points that relax a cluster, in the DFT code, 3 runs (77 atoms): 39 to 86 s each on 8 vCPUs (Intel Xeon).", "r²SCAN+rVV10 points that relax a cluster, with the search for lower states (first steps chosen on PET-OMat-S v1.0.0, corrected to them), in the DFT code (77 atoms): 1,038 s on 16 vCPUs (Intel Xeon).", "r²SCAN+rVV10 points that relax a cluster, with the search for lower states (first steps chosen on PET-MAD-S v1.6.0, corrected to them), in the DFT code (77 atoms): 916 s on 16 vCPUs (Intel Xeon).", "r²SCAN+rVV10 points that relax a cluster, with the search for lower states, in the DFT code, 2 runs (77 atoms): 236 to 243 s each on 16 vCPUs (Intel Xeon).", "PBEsol points that relax a cluster, with the search for lower states (first steps chosen on PET-MAD-S v1.6.0, corrected to them), in the DFT code (77 atoms): 307 s on 16 vCPUs (Intel Xeon).", "rev-vdW-DF2 points that relax a cluster, with the search for lower states (first steps chosen on PET-MAD-S v1.6.0, corrected to them), in the DFT code (77 atoms): 157 s on 16 vCPUs (Intel Xeon 6975P-C).", "r²SCAN+rVV10 single points of a cluster lifted off its slab, with the search for lower states, in the DFT code, 2 runs (5 atoms): 125 to 599 s each on 8 vCPUs (Intel Xeon).", "PBEsol points that relax a cluster, with the search for lower states, in the DFT code (77 atoms): 68 s on 16 vCPUs (AMD EPYC).", "rev-vdW-DF2 points that relax a cluster, with the search for lower states, in the DFT code (77 atoms): 106 s on 16 vCPUs (AMD EPYC)."]}